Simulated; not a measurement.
{"formula": "SrBr2·2H2O", "space_group": "C2/c", "property": "Bader charges", "method": {"name": "r²SCAN, with Bader's analysis of the density", "program": "our DFT code", "known_error": "In our tests on over 100 crystals, our DFT code's and VASP's mean charges of an element differed by 0.01 e in the median, and by about 0.3 e at most, in perchlorates, where our DFT code's match a calculation with all the electrons."}, "notes": ["A Bader charge is not an oxidation state: in a salt it's usually smaller, and in an alloy it also counts how the atoms share the space.", "Our own script averages the atoms' charges, and gives any maximum of the density on a bond between two like atoms of a non-metal or metalloid to those atoms.", "The remaining notes are on the crystal's structure and ground state.", "The gap in r²SCAN is typically 20 to 30% too narrow, by our tests."], "values": {"mean_charges_e": {"Sr": 1.67, "O": -1.27, "H": 0.61, "Br": -0.78}, "mean_basin_volumes_Å3": {"Sr": 18.4, "O": 16.5, "H": 2.3, "Br": 37.4}}, "structure": {"cell": {"a": 9.749, "b": 6.985, "c": 8.125, "beta": 102.15}, "sites": [["Sr", "4e", 0, 0.1045, 0.25], ["O", "8f", 0.0135, 0.2122, 0.9437], ["H", "8f", 0.0702, 0.285, 0.6067], ["H", "8f", 0.0904, 0.2997, 0.9352], ["Br", "8f", 0.2051, 0.4636, 0.3171]], "relaxed_in": "r²SCAN", "starting_structure": "a guess, made by putting other elements into another crystal's structure, and relaxing or resizing it with learned potentials"}, "ground_state": {"method": "r²SCAN", "program": "our DFT code", "energy_above_hull_meV_per_atom": 0, "magnetic_order": "none"}, "run_times": {"this_property": ["Our DFT code, r²SCAN single point with Bader charges (18 atoms, 192 k-points): 7 s on 16 vCPUs (AMD EPYC)."]}}